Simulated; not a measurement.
{"formula": "Ra3In4O9", "space_group": "R-3m", "property": "effective masses", "method": {"name": "r²SCAN without spin–orbit coupling or phonons, as the bare bands' conductivity masses, averaged over each edge's carriers at 300 K", "program": "The DFT code and BoltzTraP2 26.3.1", "known_error": "In our tests against HSE06 with spin–orbit coupling, r²SCAN's mean masses were 8% off for the electrons of 12 semiconductors and 13% off for the holes of nine, which were mostly too light."}, "notes": ["A carrier's mass is the harmonic mean over directions.", "The distance to the next band is the least at one k-point, among the states within 0.1 eV of the edge.", "Spin–orbit coupling on its heavy atoms can change the masses markedly.", "Coordinates of k are in the reciprocal axes of the conventional cell.", "The remaining notes are on the crystal's structure and ground state.", "Nearly all the compounds of Ra from which the hull is built are copies of like elements' compounds, so a missing competing phase is likelier than usual.", "The gap of an oxide of Zn, Cd, In or tetravalent Sn in r²SCAN is often half the real one."], "caution": "Some of these results are doubtful; see the notes after them.", "values": {"electron_mass_mₑ": 0.22, "electron_masses_by_direction_mₑ": {"in the ab plane": 0.23, "along c": 0.21}, "electron_density_of_states_mass_mₑ": 0.22, "effective_density_of_conduction_states_at_300_K_per_cm3": 2.5e+18, "conduction_bottom_at": "Γ", "distance_to_the_next_conduction_band_eV": 3.02, "hole_mass_mₑ": 2.7, "hole_masses_by_direction_mₑ": {"in the ab plane": 1.9, "along c": 13}, "hole_density_of_states_mass_mₑ": 12, "effective_density_of_valence_states_at_300_K_per_cm3": 1e+21, "valence_top_at": "zone-boundary point k = (0, 0, 1.5)", "distance_to_the_next_valence_band_eV": 0.0}, "structure": {"cell": {"a": 5.971, "c": 24.62}, "sites": [["Ra", "3a", 0, 0, 0], ["Ra", "6c", 0, 0, 0.4217], ["In", "6c", 0, 0, 0.1595], ["In", "6c", 0, 0, 0.2822], ["O", "9e", 0.5, 0, 0], ["O", "18h", 0.1599, 0.8401, 0.777]], "relaxed_in": "r²SCAN", "starting_structure": "a guess, made by putting other elements into another crystal's structure, with its cell estimated from like compounds, by learned potentials and a fit to DFT's volumes"}, "ground_state": {"method": "r²SCAN", "program": "dft", "energy_above_hull_meV_per_atom": 0, "magnetic_order": "none"}, "notes_on_the_results": {"notes": ["Two bands meet at the valence top, to within 5 meV.", "HSE06 puts the valence top at Γ, so the holes' masses may differ from these.", "The remaining notes are on the crystal's structure and ground state.", "The crystal's relaxation began in space group R32 with 16 atoms in the primitive cell, and ended within 0.03 Å of the higher symmetry of space group R-3m."]}, "run_times": {"this_property": ["r²SCAN single point with band energies (16 atoms, 49 k-points, bands at 28 k-points): 18 s on 4 vCPUs (Intel Xeon).", "r²SCAN single point with band energies, 5 runs (16 atoms, 49 k-points): from 14 s (bands at 103 k-points) to 31 s (bands at 260 k-points) on 16 vCPUs (Intel Xeon), summing to 2.1 min.", "BoltzTraP2, band interpolation and Boltzmann transport (16 atoms, 11 bands, 531 irreducible k-points): 15 s on 4 vCPUs (Intel Xeon).", "Together these used 36 vCPU-minutes."]}}